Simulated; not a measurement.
{"formula": "Sr4Rh9Ga5", "space_group": "R-3m", "property": "plasma frequency and Fermi velocity", "method": {"name": "r²SCAN", "program": "The DFT code and BoltzTraP2 26.3.1", "known_error": "In our tests on 28 metals, its plasma frequencies missed the measured ones by 13% in the median and were mostly too high, most of all in the magnets Fe and FeSn, at 1.7 and 2.6 times the measured."}, "notes": ["BoltzTraP2 interpolated the bands from 564 irreducible k-points. The sums over the Fermi surface are at 300 K, without spin–orbit coupling. The plasma frequency is Drude's, unscreened. All electrons are taken to have one mean free path λ, which isn't calculated. Correlations that make electrons heavier are left out."], "structure": {"cell": {"a": 5.673, "c": 35.112}, "sites": [["Sr", "6c", 0, 0, 0.3533], ["Sr", "6c", 0, 0, 0.4497], ["Rh", "9d", 0.5, 0, 0.5], ["Rh", "18h", 0.1662, 0.8338, 0.9417], ["Ga", "3a", 0, 0, 0], ["Ga", "6c", 0, 0, 0.1118], ["Ga", "6c", 0, 0, 0.2215]], "relaxed_in": "r²SCAN", "starting_structure": "a guess, made by putting other elements into another crystal's structure, and relaxing or resizing it with learned potentials"}, "values": {"plasma_frequency_eV": 3.25, "rms_fermi_velocity_1e5_m_per_s": 3.64, "resistivity_times_mean_free_path_1e-16_ohm_m2": 19.9, "lowest_plasma_frequency_eV": 2.83, "highest_plasma_frequency_eV": 3.97, "resistivity_times_mean_free_path_along_best_axis_1e-16_ohm_m2": 13.9, "resistivity_times_mean_free_path_along_worst_axis_1e-16_ohm_m2": 25.2}, "ground_state": {"method": "r²SCAN", "program": "dft", "energy_above_hull_meV_per_atom": 0, "magnetic_order": "none"}, "notes_on_the_results": {"notes": ["The plasma frequency is 2.83 eV in the ab plane and 3.97 along c, with a root mean square of 3.25. On their own k-mesh, these sums have 0.55 states per eV and atom at the Fermi level.", "The resistivity times λ is 25.2 × 10⁻¹⁶ Ω m² in the ab plane and 13.9 along c, with a harmonic mean of 19.9."]}, "run_times": {"this_property": ["r²SCAN single point with band energies, 7 runs (18 atoms, 196 k-points): from 17 s (bands at 80 k-points) to 98 s (bands at 320 k-points) on 16 vCPUs, summing to 6.8 min.", "BoltzTraP2, band interpolation and Boltzmann transport, 4 runs (18 atoms, 8 bands): from 3 s (35 irreducible k-points) to 5 s (564 irreducible k-points) on 4 vCPUs (AMD EPYC), summing to 17 s.", "Together these used 1.8 vCPU-hours."]}}